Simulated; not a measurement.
{"material": "P6₃/mmc WS₂(0001) on Imm2 SrSi₆N₈(010)", "family": "junctions of semiconductors and insulators", "design": {"substrate": "SrSi6N8", "film": "WS2", "fit": 1}, "method": "One abrupt interface between two stoichiometric slabs in vacuum, at 0 K, with the film strained to the substrate. Indices are on the axes of each space group's standard setting. Each crystal was relaxed beforehand in r²SCAN+rVV10 in VASP. The learned potential PET-MAD ranked its faces and endings, and with D3 chose the arrangement, and but for magnetic metals and some other magnets set the film's thinning and inner displacements and each slab's far face, which DFT holds as they are. r²SCAN+rVV10 in our DFT code (PAW, 480 eV, dipole correction) relaxed up to 6 Å on each side of the interface, and the same atoms of each slab alone, for up to three pairs of endings. The values are those of the pair with the highest work of separation less the cost of its two cuts, which is the potential's less what the bare slabs gain in DFT. Band edges are those of the unstrained bulk crystals in HSE06, plus any spin–orbit shift from r²SCAN in VASP, lined up by the atoms' potentials in each slab's middle, and followed to the interface along any field there.", "check_against_measurements": {"summary": "The valence offsets were compared with published measurements on 103 pairs, whatever face was measured, and the conduction offsets on 40, many of them derived from measured gaps. They were 0.91 and 0.93 eV off (root mean square). Half of the valence offsets were within 0.38 eV, but 19 missed by over 1 eV, and the worst by 3.9 eV. Sorted afterwards, those with a face that is said to be made neutral by a partly filled plane, or with a warning of a field, did no better than predicting no change, and those with a gap of over 6 eV were about 1.2 eV off. The work and the dipole are unchecked. About a fifth of the library was added after this comparison: most of its magnets, ordered alloys and semimetals, every crystal of over 24 atoms, and those with Pr, Nd or a noble gas.", "properties": {"valence offset": {"bar": "missed, with a mean error in a change of 0.92 eV, against a bar of 0.35 and 1.76 for predicting no change", "least_change_taken_as_resolved": "0.95 eV"}, "conduction offset": {"bar": "missed, with a mean error in a change of 0.70 eV, against a bar of 0.35 and 1.42 for predicting no change", "least_change_taken_as_resolved": "0.95 eV"}}}, "known_limit": "Our DFT code often warns that a k-mesh, which is shifted off Γ, lacks the crystal's symmetry. For 107 bulk crystals with that warning, the HSE06 gaps were within 0.1 eV of VASP's. Its effect on the slabs is untested.", "warnings": ["Nothing tests how far the two crystals would react in time, or whether this interface could be grown. Other faces, endings or oxygen contents can give very different values."], "caution": "Some of these results are doubtful; see the notes after them.", "substrate": {"formula": "SrSi6N8", "space_group": "Imm2", "lattice_lengths_A": [7.863, 9.268, 4.807], "face": "(010)", "cells_in_the_ending": 1, "outer_planes_before_relaxing": "N₃, Si₂ at 0.3 Å, Si at 0.7 Å, SrN₂ at 1.8 Å", "on_the_relaxed_bare_face": "each element's outermost atom lies at a depth of 0.0 Å for N, 0.5 Å for Si and 1.6 Å for Sr", "hse06_gap_eV": 4.44, "r2scan_rvv10_gap_without_spin_orbit_coupling_eV": 3.67, "spin_orbit_coupling_included": true, "bare_ionisation_energy_eV": 6.79, "bare_electron_affinity_eV": 2.35}, "film": {"formula": "WS2", "space_group": "P6_3/mmc", "lattice_lengths_A": [3.167, 3.167, 12.419], "face": "(0001)", "cells_in_the_ending": 1, "outer_planes_before_relaxing": "S, W at 1.6 Å", "on_the_relaxed_bare_face": "each element's outermost atom lies at a depth of 0.0 Å for S and 1.6 Å for W", "note": "The lattice lengths are the unstrained crystal's, and the bare levels the strained film's.", "hse06_gap_eV": 1.5, "r2scan_rvv10_gap_without_spin_orbit_coupling_eV": 1.11, "spin_orbit_coupling_included": true, "bare_ionisation_energy_eV": 5.35, "bare_electron_affinity_eV": 3.84}, "fit": "9 cells of WS₂(0001) on 2 of SrSi₆N₈(010), with [2-1-10] along [101], in 75.6 Å² and 228 atoms; the film is strained by +1.2% and −4.5% in the plane and +1.5% along its normal", "values": {"valence_offset_eV": 1.46, "conduction_offset_eV": -1.48, "work_of_separation_J_per_m2": 0.3, "shortest_distance_across_A": 3.13, "interface_dipole_eV": 0.01, "alignment": "straddling (type I), with the lower conduction edge in WS₂ and the higher valence edge in WS₂"}, "standard_errors": {}, "definitions": {"valence_offset_eV": "The film's valence edge less the substrate's.", "conduction_offset_eV": "The film's conduction edge less the substrate's.", "work_of_separation_J_per_m2": "The energy to part the interface into two relaxed slabs, with the film still strained.", "shortest_distance_across_A": "The shortest distance between an atom of the substrate and one of the film.", "interface_dipole_eV": "How far joining raises the film's levels against the substrate's, from where a common vacuum level puts them."}, "search": ["the learned potential PET-MAD, with D3's dispersion, relaxed 32 placings, and has a work of separation of 0.32 J/m² for this one", "SrSi₆N₈ ends, before relaxing and in one cell of its face, in N₃, Si₂ at 0.3 Å, Si at 0.7 Å, SrN₂ at 1.8 Å", "WS₂ ends, before relaxing and in one cell of its face, in S, W at 1.6 Å"], "other_endings": [], "bonding": "shortest distance across 3.13 Å (S–N, the film's atom first); contacts within 1.17 times their covalent radii and 0.7 Å of both atoms' shortest: none", "structure": {"cell_A": [[4.807, 7.863, 0.0], [-4.807, 7.863, 0.0], [0.0, 0.0, 56.0]], "symbols": "N N N Si Si Si Sr N N Si Si Si N N N N N N Si Si Si Sr N N Si Si Si N N N N N N Si Si Si Sr N N Si Si Si N N N N N N Si Si Si Sr N N Si Si Si N N N N N N Si Si Si Sr N N Si Si Si N N N N N N Si Si Si Sr N N Si Si Si N N N N N N Si Si Si Sr N N Si Si Si N N N N N N Si Si Si Sr N N Si Si Si N N N S W S S W S S W S S W S S W S S W S S W S S W S S W S S W S S W S S W S S W S S W S S W S S W S S W S S W S S W S S W S S W S S W S S W S S W S S W S S W S S W S S W S S W S S W S S W S S W S S W S S W S S W S S W S", "substrate_atoms": 120, "positions_from_the_learned_potential_A": [[-1.86, 9.38, 6.94], [2.94, 6.35, 6.94], [-4.24, 7.87, 7.03], [-0.32, 9.28, 7.45], [-0.32, 14.31, 7.44], [-2.54, 7.86, 7.41], [-2.38, 11.8, 8.58], [0.28, 5.53, 8.67], [0.28, 2.34, 8.68], [-2.5, 7.86, 9.82], [-0.06, 14.12, 10.19], [-0.06, 9.47, 10.19], [-4.17, 7.86, 10.36], [3.05, 6.43, 10.5], [-1.76, 9.29, 10.5], [0.65, 5.36, 11.48], [0.65, 2.5, 11.48], [-1.75, 11.79, 11.6], [2.36, 5.53, 11.82], [-2.45, 10.2, 11.82], [-0.09, 11.79, 12.13], [-0.0, 7.86, 13.3], [-2.14, 9.5, 13.3], [2.67, 6.23, 13.3], [-0.09, 11.79, 14.48], [-2.46, 10.19, 14.79], [2.35, 5.53, 14.79], [-1.75, 11.79, 15.01], [0.65, 2.5, 15.13], [0.65, 5.36, 15.13], [-1.76, 9.29, 16.11], [3.05, 6.43, 16.11], [-4.16, 7.86, 16.24], [-0.05, 9.46, 16.45], [-0.05, 14.13, 16.45], [-2.49, 7.86, 16.76], [2.4, 3.93, 17.94], [0.27, 5.57, 17.94], [0.27, 2.29, 17.94], [-2.49, 7.86, 19.12], [-0.05, 14.13, 19.42], [-0.05, 9.46, 19.42], [-4.15, 7.86, 19.64], [3.05, 6.44, 19.77], [-1.75, 9.29, 19.77], [0.64, 5.37, 20.74], [0.64, 2.5, 20.74], [-1.77, 11.79, 20.87], [2.35, 5.54, 21.06], [-2.46, 10.18, 21.06], [-0.1, 11.79, 21.41], [0.02, 7.86, 22.68], [-2.12, 9.46, 22.57], [2.69, 6.26, 22.58], [-0.15, 11.79, 23.81], [-2.72, 10.37, 23.81], [2.09, 5.35, 23.82], [-1.85, 11.79, 24.24], [0.52, 2.42, 24.27], [0.53, 5.43, 24.28], [2.94, 9.38, 6.94], [-1.87, 6.35, 6.94], [0.57, 7.87, 7.03], [-0.32, 1.42, 7.45], [-0.32, 6.45, 7.44], [2.27, 7.86, 7.41], [-2.38, 3.94, 8.58], [0.28, 13.4, 8.67], [0.28, 10.2, 8.68], [2.31, 7.86, 9.82], [-0.06, 6.26, 10.19], [-0.06, 1.61, 10.19], [0.64, 7.86, 10.36], [-1.76, 6.43, 10.5], [3.05, 9.29, 10.5], [0.65, 13.22, 11.48], [0.65, 10.37, 11.48], [-1.75, 3.93, 11.6], [-2.45, 5.53, 11.82], [2.36, 10.2, 11.82], [-0.09, 3.93, 12.13], [4.81, 7.86, 13.3], [2.67, 9.5, 13.3], [-2.14, 6.23, 13.3], [-0.09, 3.93, 14.48], [2.35, 10.19, 14.79], [-2.46, 5.53, 14.79], [-1.75, 3.93, 15.01], [0.65, 10.36, 15.13], [0.65, 13.23, 15.13], [3.05, 9.29, 16.11], [-1.76, 6.43, 16.11], [0.65, 7.86, 16.24], [-0.05, 1.6, 16.45], [-0.05, 6.26, 16.45], [2.31, 7.86, 16.76], [2.4, 11.79, 17.94], [0.27, 13.43, 17.94], [0.27, 10.16, 17.94], [2.31, 7.86, 19.12], [-0.05, 6.27, 19.42], [-0.05, 1.59, 19.42], [0.65, 7.86, 19.64], [-1.75, 6.43, 19.76], [3.05, 9.29, 19.76], [0.64, 13.22, 20.74], [0.64, 10.36, 20.74], [-1.77, 3.93, 20.87], [-2.46, 5.54, 21.05], [2.34, 10.19, 21.05], [-0.09, 3.93, 21.41], [-4.79, 7.87, 22.68], [2.68, 9.45, 22.56], [-2.14, 6.28, 22.56], [-0.14, 3.93, 23.79], [2.08, 10.38, 23.78], [-2.73, 5.34, 23.78], [-1.85, 3.93, 24.17], [0.53, 10.28, 24.28], [0.53, 13.29, 24.28], [-0.39, 3.02, 49.06], [-0.39, 4.78, 47.48], [-0.39, 3.02, 45.9], [-0.39, 4.81, 42.85], [-0.39, 3.05, 41.27], [-0.39, 4.82, 39.69], [-0.39, 3.06, 36.55], [-0.39, 4.82, 34.97], [-0.39, 3.06, 33.39], [-0.38, 6.48, 30.38], [-0.38, 4.72, 28.81], [-0.39, 6.48, 27.23], [1.22, 5.64, 49.06], [1.22, 7.4, 47.48], [1.22, 5.64, 45.9], [1.22, 7.44, 42.85], [1.21, 5.67, 41.27], [1.22, 7.44, 39.69], [1.22, 5.68, 36.55], [1.22, 7.45, 34.97], [1.22, 5.68, 33.39], [1.21, 9.1, 30.38], [1.22, 7.33, 28.8], [1.23, 9.09, 27.23], [2.82, 8.26, 49.06], [2.82, 10.02, 47.48], [2.82, 8.26, 45.9], [2.82, 10.06, 42.85], [2.82, 8.29, 41.27], [2.82, 10.06, 39.69], [2.82, 8.3, 36.55], [2.82, 10.07, 34.97], [2.82, 8.3, 33.39], [-1.99, 3.86, 30.39], [2.82, 9.95, 28.81], [-1.99, 3.85, 27.24], [-3.59, 8.26, 49.06], [1.22, 2.16, 47.48], [-3.59, 8.26, 45.9], [1.22, 2.19, 42.85], [-3.59, 8.29, 41.27], [1.22, 2.19, 39.69], [-3.59, 8.3, 36.55], [1.22, 2.2, 34.97], [-3.59, 8.3, 33.39], [1.22, 3.86, 30.38], [1.22, 2.09, 28.8], [1.21, 3.86, 27.23], [-1.99, 10.88, 49.06], [2.82, 4.78, 47.48], [-1.99, 10.88, 45.9], [2.82, 4.81, 42.85], [-1.99, 10.91, 41.27], [2.82, 4.82, 39.69], [-1.99, 10.92, 36.55], [2.82, 4.82, 34.97], [-1.99, 10.92, 33.39], [2.82, 6.48, 30.38], [2.82, 4.72, 28.8], [2.82, 6.47, 27.2], [-0.39, 13.51, 49.06], [4.42, 7.4, 47.48], [-0.39, 13.5, 45.9], [4.42, 7.44, 42.85], [-0.39, 13.54, 41.27], [4.42, 7.44, 39.69], [-0.39, 13.55, 36.55], [4.42, 7.45, 34.97], [-0.39, 13.54, 33.39], [-0.38, 1.23, 30.38], [4.42, 7.33, 28.8], [-0.39, 1.23, 27.22], [-1.99, 5.64, 49.06], [-1.99, 7.4, 47.48], [-1.99, 5.64, 45.9], [-1.99, 7.44, 42.85], [-1.99, 5.67, 41.27], [-1.99, 7.44, 39.69], [-1.99, 5.68, 36.55], [-1.99, 7.45, 34.97], [-1.99, 5.68, 33.39], [-1.99, 9.11, 30.38], [-1.98, 7.34, 28.81], [-1.98, 9.11, 27.21], [-0.39, 8.26, 49.06], [-0.39, 10.02, 47.48], [-0.39, 8.26, 45.9], [-0.39, 10.06, 42.85], [-0.39, 8.29, 41.27], [-0.39, 10.06, 39.69], [-0.39, 8.3, 36.55], [-0.39, 10.07, 34.97], [-0.39, 8.3, 33.39], [-0.39, 11.72, 30.38], [-0.38, 9.96, 28.8], [-0.37, 11.72, 27.23], [1.22, 10.88, 49.06], [1.22, 12.65, 47.48], [1.22, 10.88, 45.9], [1.22, 12.68, 42.85], [1.21, 10.91, 41.27], [1.22, 12.68, 39.69], [1.22, 10.92, 36.55], [1.22, 12.69, 34.97], [1.22, 10.92, 33.39], [-3.59, 6.49, 30.38], [1.22, 12.58, 28.81], [-3.57, 6.48, 27.23]], "relaxed_positions_A": [[-1.86, 9.38, 6.94], [2.94, 6.35, 6.94], [-4.24, 7.87, 7.03], [-0.32, 9.28, 7.45], [-0.32, 14.31, 7.44], [-2.54, 7.86, 7.41], [-2.38, 11.8, 8.58], [0.28, 5.53, 8.67], [0.28, 2.34, 8.68], [-2.5, 7.86, 9.82], [-0.06, 14.12, 10.19], [-0.06, 9.47, 10.19], [-4.17, 7.86, 10.36], [3.05, 6.43, 10.5], [-1.76, 9.29, 10.5], [0.65, 5.36, 11.48], [0.65, 2.5, 11.48], [-1.75, 11.79, 11.6], [2.36, 5.53, 11.82], [-2.45, 10.2, 11.82], [-0.09, 11.79, 12.13], [-0.0, 7.86, 13.3], [-2.14, 9.5, 13.3], [2.67, 6.23, 13.3], [-0.09, 11.79, 14.48], [-2.46, 10.19, 14.79], [2.35, 5.53, 14.79], [-1.75, 11.79, 15.01], [0.65, 2.5, 15.13], [0.65, 5.36, 15.13], [-1.76, 9.29, 16.11], [3.05, 6.43, 16.11], [-4.16, 7.86, 16.24], [-0.05, 9.46, 16.45], [-0.05, 14.13, 16.45], [-2.49, 7.86, 16.76], [2.4, 3.93, 17.94], [0.27, 5.57, 17.94], [0.27, 2.29, 17.94], [-2.49, 7.86, 19.12], [-0.05, 14.13, 19.43], [-0.05, 9.46, 19.43], [-4.15, 7.86, 19.64], [3.05, 6.43, 19.77], [-1.75, 9.29, 19.77], [0.65, 5.36, 20.74], [0.65, 2.5, 20.74], [-1.77, 11.79, 20.88], [2.35, 5.54, 21.07], [-2.46, 10.18, 21.07], [-0.11, 11.79, 21.43], [0.03, 7.86, 22.71], [-2.12, 9.45, 22.58], [2.68, 6.27, 22.58], [-0.14, 11.79, 23.8], [-2.72, 10.37, 23.83], [2.09, 5.35, 23.83], [-1.84, 11.79, 24.22], [0.52, 2.42, 24.28], [0.53, 5.44, 24.28], [2.94, 9.38, 6.94], [-1.87, 6.35, 6.94], [0.57, 7.87, 7.03], [-0.32, 1.42, 7.45], [-0.32, 6.45, 7.44], [2.27, 7.86, 7.41], [-2.38, 3.94, 8.58], [0.28, 13.4, 8.67], [0.28, 10.2, 8.68], [2.31, 7.86, 9.82], [-0.06, 6.26, 10.19], [-0.06, 1.61, 10.19], [0.64, 7.86, 10.36], [-1.76, 6.43, 10.5], [3.05, 9.29, 10.5], [0.65, 13.22, 11.48], [0.65, 10.37, 11.48], [-1.75, 3.93, 11.6], [-2.45, 5.53, 11.82], [2.36, 10.2, 11.82], [-0.09, 3.93, 12.13], [4.81, 7.86, 13.3], [2.67, 9.5, 13.3], [-2.14, 6.23, 13.3], [-0.09, 3.93, 14.48], [2.35, 10.19, 14.79], [-2.46, 5.53, 14.79], [-1.75, 3.93, 15.01], [0.65, 10.36, 15.13], [0.65, 13.23, 15.13], [3.05, 9.29, 16.11], [-1.76, 6.43, 16.11], [0.65, 7.86, 16.24], [-0.05, 1.6, 16.45], [-0.05, 6.26, 16.45], [2.31, 7.86, 16.76], [2.4, 11.79, 17.94], [0.27, 13.43, 17.94], [0.27, 10.16, 17.94], [2.31, 7.86, 19.12], [-0.05, 6.27, 19.43], [-0.05, 1.6, 19.43], [0.65, 7.86, 19.64], [-1.75, 6.43, 19.76], [3.05, 9.3, 19.75], [0.65, 13.22, 20.74], [0.65, 10.37, 20.74], [-1.77, 3.93, 20.88], [-2.46, 5.54, 21.06], [2.35, 10.18, 21.06], [-0.1, 3.93, 21.42], [-4.78, 7.86, 22.71], [2.68, 9.44, 22.56], [-2.13, 6.29, 22.56], [-0.14, 3.93, 23.78], [2.09, 10.37, 23.79], [-2.72, 5.35, 23.79], [-1.84, 3.93, 24.15], [0.53, 10.28, 24.28], [0.53, 13.3, 24.28], [-0.38, 3.1, 49.3], [-0.39, 4.86, 47.72], [-0.39, 3.09, 46.14], [-0.39, 4.89, 43.09], [-0.39, 3.13, 41.51], [-0.39, 4.89, 39.93], [-0.39, 3.14, 36.79], [-0.38, 4.9, 35.21], [-0.38, 3.14, 33.63], [-0.38, 6.48, 30.43], [-0.38, 4.72, 28.85], [-0.39, 6.48, 27.26], [1.22, 5.72, 49.3], [1.22, 7.48, 47.72], [1.22, 5.71, 46.14], [1.22, 7.51, 43.09], [1.22, 5.75, 41.51], [1.22, 7.51, 39.93], [1.22, 5.76, 36.79], [1.22, 7.52, 35.21], [1.22, 5.76, 33.63], [1.22, 9.1, 30.42], [1.22, 7.33, 28.84], [1.23, 9.09, 27.26], [2.82, 8.34, 49.3], [2.82, 10.1, 47.72], [2.82, 8.34, 46.14], [2.82, 10.13, 43.09], [2.82, 8.37, 41.51], [2.82, 10.13, 39.93], [2.82, 8.38, 36.79], [2.82, 10.14, 35.21], [2.82, 8.38, 33.63], [-1.98, 3.86, 30.43], [2.82, 9.95, 28.85], [-1.99, 3.86, 27.28], [-3.59, 8.34, 49.3], [1.22, 2.24, 47.72], [-3.59, 8.34, 46.14], [1.22, 2.27, 43.09], [-3.59, 8.37, 41.51], [1.22, 2.27, 39.93], [-3.59, 8.38, 36.79], [1.22, 2.28, 35.21], [-3.59, 8.38, 33.63], [1.22, 3.86, 30.42], [1.22, 2.1, 28.84], [1.21, 3.86, 27.27], [-1.99, 10.96, 49.3], [2.82, 4.86, 47.72], [-1.99, 10.96, 46.14], [2.82, 4.89, 43.09], [-1.99, 10.99, 41.51], [2.82, 4.89, 39.93], [-1.99, 11.0, 36.79], [2.82, 4.9, 35.21], [-1.99, 11.0, 33.63], [2.82, 6.48, 30.42], [2.82, 4.71, 28.84], [2.82, 6.48, 27.25], [-0.38, 13.58, 49.3], [4.42, 7.48, 47.72], [-0.39, 13.58, 46.14], [4.42, 7.51, 43.09], [-0.39, 13.61, 41.51], [4.42, 7.51, 39.93], [-0.39, 13.62, 36.79], [4.42, 7.52, 35.21], [-0.38, 13.62, 33.63], [-0.38, 1.24, 30.42], [4.43, 7.34, 28.84], [-0.39, 1.24, 27.26], [-1.99, 5.72, 49.3], [-1.99, 7.48, 47.72], [-1.99, 5.71, 46.14], [-1.99, 7.51, 43.09], [-1.99, 5.75, 41.51], [-1.99, 7.51, 39.93], [-1.99, 5.76, 36.79], [-1.99, 7.52, 35.21], [-1.99, 5.76, 33.63], [-1.98, 9.11, 30.42], [-1.98, 7.34, 28.85], [-1.98, 9.1, 27.25], [-0.38, 8.34, 49.3], [-0.39, 10.1, 47.72], [-0.39, 8.34, 46.14], [-0.39, 10.13, 43.09], [-0.39, 8.37, 41.51], [-0.39, 10.13, 39.93], [-0.39, 8.38, 36.79], [-0.38, 10.14, 35.21], [-0.38, 8.38, 33.63], [-0.38, 11.72, 30.43], [-0.38, 9.96, 28.84], [-0.37, 11.73, 27.27], [1.22, 10.96, 49.3], [1.22, 12.72, 47.72], [1.22, 10.96, 46.14], [1.22, 12.75, 43.09], [1.22, 10.99, 41.51], [1.22, 12.76, 39.93], [1.22, 11.0, 36.79], [1.22, 12.76, 35.21], [1.22, 11.0, 33.63], [-3.59, 6.49, 30.43], [1.22, 12.58, 28.85], [-3.58, 6.49, 27.27]], "largest_force_eV_per_A": 0.063}, "notes_on_the_results": {"warnings": ["The joined cell has rearranged, moving an atom of S in WS₂ by 1.6 Å, and another search could end elsewhere.", "Alone, the slab of WS₂ has rearranged, moving an atom of S by 1.7 Å, much as in the joined cell. Its bare levels are that slab's, and the work is measured against it."]}, "run_times": ["structure search with the learned potential PET-MAD and D3 (228 atoms): 703 s on 16 vCPUs (AMD EPYC).", "r²SCAN+rVV10 potentials and edges of a bulk crystal in our DFT code, 2 runs (6 to 15 atoms): 7 to 15 s each on 16 vCPUs (AMD EPYC, Intel Xeon).", "HSE06 band edges of a bulk crystal in our DFT code, 2 runs (6 to 15 atoms): 10 to 12 s each on 16 vCPUs (AMD EPYC).", "r²SCAN+rVV10 relaxation of a slab in our DFT code, 3 runs (108 to 228 atoms): 67 to 753 s each on 16 vCPUs (AMD EPYC, Intel Xeon).", "r²SCAN+rVV10 single point of a slab in our DFT code (228 atoms): 401 s on 60 vCPUs (Intel Xeon).", "r²SCAN+rVV10 single point of a slab in our DFT code, 2 runs (108 to 120 atoms): 81 to 94 s each on 16 vCPUs (AMD EPYC, Intel Xeon)."]}